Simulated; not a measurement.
{"formula": "AgIrF5", "space_group": "C2/c", "property": "magnetic ordering temperature, exchange couplings and magnons", "method": {"name": "r²SCAN fit to collinear orders' energies, with a classical Monte Carlo", "program": "The DFT code and UppASD 6.0.2", "known_error": "On insulators in our tests, it came within a quarter of the measured ordering temperature for 8 of 17, and was mostly too high."}, "notes": ["These values belong to the calculated collinear order, which may well not be the real one, and another order would have others.", "The couplings are from the energies of collinear orders, with the relaxed crystal held. 16 runs were made, in cells of up to 28 atoms. The k-meshes have 40 to 80 points.", "The magnons are from linear spin-wave theory without anisotropy.", "The Curie–Weiss temperature is much rougher than an ordering temperature, and can have the wrong sign where couplings compete.", "A coupling's neighbours are the number of such pairs that an atom of its first site has, on average.", "With the same couplings, quantum spins S would have mean-field and Curie–Weiss temperatures (S + 1)/S times as large as these classical ones.", "The values leave out spin–orbit coupling.", "The remaining notes are on the crystal's structure and ground state.", "The magnetic orders were compared without spin–orbit coupling, which is strong on Ir, and can change which is lowest.", "r²SCAN can choose the wrong magnetic order, or give one to a crystal that really has none."], "caution": "The crystal's structure or ground state is in some doubt; see the notes after the results.", "values": {"neel_temperature_K": 8.4, "mean_field_temperature_K": 15, "curie_weiss_temperature_K": 6.9, "model_keeps_the_order": true, "magnon_bandwidth_meV": 15, "fastest_magnon_speed_km_per_s": 2.1, "slowest_magnon_speed_km_per_s": 0.54, "mean_spins_with_what_they_induce_μB": {"Ir": 1.0}, "chief_couplings": [{"pair": "Ir–Ir", "distance_Å": 3.57, "neighbours": 2, "spins": "parallel", "J_meV": 1.37}, {"pair": "Ir–Ir", "distance_Å": 5.86, "neighbours": 4, "spins": "opposed", "J_meV": -0.11}, {"pair": "Ir–Ir", "distance_Å": 6.28, "neighbours": 2, "spins": "parallel", "J_meV": 0.23}, {"pair": "Ir–Ir", "distance_Å": 6.63, "neighbours": 2, "spins": "opposed", "J_meV": 0.02}, {"pair": "Ir–Ir", "distance_Å": 6.77, "neighbours": 2, "spins": "parallel", "J_meV": -0.21}, {"pair": "Ir–Ir", "distance_Å": 7.09, "neighbours": 2, "spins": "opposed", "J_meV": -0.3}]}, "structure": {"cell": {"a": 8.823, "b": 9.893, "c": 6.282, "beta": 126.71}, "sites": [["Ag", "4e", 0, 0.1277, 0.25], ["Ir", "4c", 0.25, 0.25, 0], ["F", "4e", 0, 0.6595, 0.25], ["F", "8f", 0.1422, 0.084, 0.0154], ["F", "8f", 0.25, 0.3068, 0.2933]], "relaxed_in": "r²SCAN", "starting_structure": "a guess, made by putting other elements into another crystal's structure, and relaxing or resizing it with learned potentials"}, "ground_state": {"method": "r²SCAN", "program": "dft", "energy_above_hull_meV_per_atom": 0, "magnetic_order": "antiferromagnetic", "kind_of_order_is_decided_in_this_method": false}, "notes_on_the_results": {"notes": ["They are fitted to E = −Σ J e·e over pairs of unit vectors, so a positive J favours parallel spins. There are 7 couplings, out to 7.1 Å, which take in those of longer bonds. Of the couplings, 1 is too small to tell from none, and taken as none. The fit misses the energies by 0.01 meV per spin, where those energies span 3.7 meV per spin.", "All of one atom's couplings add up to: Ir +3.78 meV. In such a sum each counts as positive where it favours this order. In the model, parallel spins lie 1.00 meV per spin above this order, with the structure held.", "In the model this order is stable against every small turn, so no spiral, canting or other order lies lower.", "The remaining notes are on the crystal's structure and ground state.", "The magnetic order is undecided, since the lowest states are too close to rank with confidence.", "Without a U, the gap in r²SCAN of a compound with moments on an open d shell can be several times too narrow."]}, "run_times": {"this_property": ["r²SCAN single point, 15 runs (spin-polarised): from 14 s (14 atoms, 80 k-points) to 31 s (28 atoms, 45 k-points) on 16 vCPUs (AMD EPYC), summing to 5.5 min.", "r²SCAN single point (14 atoms, 80 k-points, spin-polarised): 27 s on 4 vCPUs (AMD EPYC).", "UppASD, classical Heisenberg Monte Carlo temperature scan with the model's ground state and spin waves (4 spins and 28 couplings per cell, supercells of some thousands of spins): 27 s on 16 vCPUs (AMD EPYC).", "Together these used 96 vCPU-minutes."]}}